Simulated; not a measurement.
{"title": "Ar dissolved in Ti₅Si₃, between its sites and at its vacancies", "series": ["Ar in silicides, at vacancies", "Ar in silicides, between the sites", "Light impurities in Ti₅Si₃, at Si vacancies", "Light impurities in Ti₅Si₃, at Ti vacancies", "Light impurities in Ti₅Si₃, between the sites"], "method": "Plane-wave PAW DFT in VASP 6.6.1, in a neutral periodic cell of the ideal crystal, of fixed size, with no spin–orbit coupling. The supercells have no spin, though PBEsol tested the guest's main structures for a moment. The learned potentials PET-OMat-S 1.0 and PET-MAD-S 1.6 proposed structures and shaped the optimiser's steps, and give none of the values. r²SCAN relaxed them with quicker settings: a coarse 2×2×2 k-mesh, a smearing of 0.2 eV, a cutoff of 400 eV, and softer PAW datasets, some with fewer semicore shells. Those also gave the guest's force constants, by central differences with the host held still. Its final energies are single points at 500 eV, with the recommended or harder datasets, on a 5×5×4 mesh in the coarse mesh's density (Harris's energy), extrapolated from a smearing of 0.1 eV to none. For those each structure was given any symmetry that it had within 0.1 Å, and stretched to those datasets' lattice, which was relaxed at 800 eV. r²SCAN+rVV10, PBEsol and RPBE gave single points at those structures on the coarse mesh, stretched to each one's own lattice (for r²SCAN+rVV10 only to first order, by the pressure), and take r²SCAN's correction for the mesh and its force constants. Each relaxed its own gases and elements.", "search": "Each potential relaxed the guest from starts all over the crystal and within 2.8 Å of each vacancy, and shook the lowest forms. Forms with a neighbour of another element in the vacancy, and the guest at that neighbour's site, were also sought. r²SCAN screened the unlike low ones by single points, and relaxed the likeliest. A lower form can be missed, and the guest meets no other defect or guest. Twenty random cases were searched again, harder and from another seed but with the same potentials. They gave no lower interstitial, and one trap that was 0.04 eV lower. ", "definitions": "A solution energy is that of putting one guest atom in the crystal, in the lowest form found, and is positive where that costs energy. It's static unless it has the zero-point energies, of the guest and the gas alone. At a vacancy the guest may take the empty site or lie beside it, and the removed atom joins its own pure element (diamond-cubic Si; hexagonal close-packed Ti), so those energies are lower in a crystal that is poor in that element, and the sites are not for one equilibrium. A binding energy is that gained when an interstitial guest meets a vacancy that is already there. A solubility is the guests per host atom in equilibrium with 1 bar of each named gas, for an ideal gas and guests that don't meet. Above about −2 it only says how far the guest's activity must fall for the solution to be dilute, and any compound that the guest forms with the host would cap it. Values at a temperature count the guest's own harmonic vibrations and its equivalent places, but not the host's vibrations, expansion, melting or changes of phase, which can be worth a decade or two. A relaxation volume is the defect's swelling of the crystal at a fixed shape: the rise in the cell's pressure times its volume, over the bulk modulus for an even scaling of the perfect crystal. A free crystal's can differ much where the crystal is anisotropic or its atoms shift under pressure, and a small one even in sign. The strain energy is roughly what the even swelling would release, and hasn't been taken off.", "known_errors": "We found no sound measurement for this sort of guest and host, so these values are unchecked. In tests, a still finer mesh moved solution and binding energies by up to 0.07 eV (6%) in eight cases, harder datasets at 600 eV by up to 0.04 eV (1%) in six, and a self-consistent density moved five solution energies by up to 0.03 eV (1%). Seventeen metals' vacancies were within 3% of a second program's. The fine mesh's own correction can be 0.6 eV (20 to 60%), so the other methods, which borrow it, aren't wholly independent. The cell's size wasn't tested. Relaxation volumes come from the coarse mesh, and were up to 12% off for five interstitials, and probably about 20% for copper's vacancy, though one doubtful test gave 50%.", "host": {"name": "Ti₅Si₃", "structure": "Mn₅Si₃ type", "space_group": "P6_3/mcm (193)", "r²SCAN lattice constants, Å": [7.452, 7.452, 5.116], "r²SCAN bulk modulus, under a uniform stretch with no relaxation, GPa": 154, "supercell": "144 sites, about 13 Å or more from their images", "formation energy, eV per atom": {"r²SCAN": -0.81, "r²SCAN+rVV10": -0.82, "PBEsol": -0.83, "RPBE": -0.75}, "r²SCAN mean Bader charges, e": {"Ti": 1.12, "Si": -1.87}}, "forms": {"as an interstitial": {"solution energy, eV": {"from Ar gas": {"static": {"r²SCAN": 4.86, "r²SCAN+rVV10": 4.66, "PBEsol": 4.45, "RPBE": 5.38}, "with zero-point energies": {"r²SCAN": 4.9, "r²SCAN+rVV10": 4.7, "PBEsol": 4.49, "RPBE": 5.42}}}, "agreement": "r²SCAN, r²SCAN+rVV10, PBEsol and RPBE put the static solution energy from Ar gas from 4.45 to 5.38 eV, a spread of 19% of r²SCAN's value.", "log₁₀ of the solubility in this form": {"under Ar": {"100 °C": {"r²SCAN": -73.5, "r²SCAN+rVV10": -70.8, "PBEsol": -68.0, "RPBE": -80.6}, "400 °C": {"r²SCAN": -44.1, "r²SCAN+rVV10": -42.6, "PBEsol": -41.0, "RPBE": -48.0}, "800 °C": {"r²SCAN": -30.4, "r²SCAN+rVV10": -29.5, "PBEsol": -28.5, "RPBE": -32.9}}}, "r²SCAN's lowest form": {"form": "The guest lies 2.26 Å from the nearest site, which is one of Ti.", "guest's nearest atoms' distances, Å": {"Ti": [2.47, 2.47, 2.47, 2.47, 2.47, 2.47]}, "guest's Bader charge, e": -0.43, "guest's Bader volume, Å³": 15.3, "quanta of the guest's vibrations, meV": [25, 25, 26], "relaxation volume, Å³": 13.3, "strain energy of the fixed cell, eV": 0.04, "atoms around the guest (x y z from it, Å)": "Ti 1.01 1.75 -1.42; Ti -2.02 0.00 -1.42; Ti 1.01 -1.75 -1.42; Ti -1.01 1.75 1.42; Ti 2.02 0.00 1.42; Ti -1.01 -1.75 1.42; Si -1.48 2.56 -1.32; Si 2.95 0.00 -1.32; Si -1.48 -2.56 -1.32; Si 1.48 2.56 1.32; Si -2.95 0.00 1.32; Si 1.48 -2.56 1.32"}}, "at the Si vacancy": {"lone vacancy's formation energy, eV": {"r²SCAN": 4.09, "r²SCAN+rVV10": 4.19, "PBEsol": 4.18, "RPBE": 3.74}, "solution energy, with the making of the vacancy, eV": {"from Ar gas": {"static": {"r²SCAN": 8.15, "r²SCAN+rVV10": 8.05, "PBEsol": 7.81, "RPBE": 8.25}, "with zero-point energies": {"r²SCAN": 8.18, "r²SCAN+rVV10": 8.08, "PBEsol": 7.84, "RPBE": 8.28}}}, "binding energy, eV": {"static": {"r²SCAN": 0.8, "r²SCAN+rVV10": 0.8, "PBEsol": 0.82, "RPBE": 0.87}, "with zero-point energies": {"r²SCAN": 0.81, "r²SCAN+rVV10": 0.81, "PBEsol": 0.83, "RPBE": 0.89}}, "agreement": "r²SCAN, r²SCAN+rVV10, PBEsol and RPBE put the static binding energy from 0.80 to 0.87 eV, a spread of 9% of r²SCAN's value.", "log₁₀ of the vacancies per host atom that would trap half of the guests": {"100 °C": {"r²SCAN": -12.3, "r²SCAN+rVV10": -12.4, "PBEsol": -12.6, "RPBE": -13.3}, "400 °C": {"r²SCAN": -7.5, "r²SCAN+rVV10": -7.5, "PBEsol": -7.6, "RPBE": -8.1}, "800 °C": {"r²SCAN": -5.3, "r²SCAN+rVV10": -5.3, "PBEsol": -5.4, "RPBE": -5.6}}, "in r²SCAN": {"form": "The guest is on a site of Si, 0.38 Å from its centre.", "guest's nearest atoms' distances, Å": {"Ti": [2.44, 2.44, 2.81, 2.81, 2.81, 2.81, 2.86, 2.86]}, "guest's Bader charge, e": -0.42, "guest's Bader volume, Å³": 17.0, "quanta of the guest's vibrations, meV": [8, 20, 22], "relaxation volume, Å³": 7.3, "strain energy of the fixed cell, eV": 0.01, "atoms around the guest (x y z from it, Å)": "Ti 2.37 -0.61 0.00; Ti -0.65 -2.36 0.00; Ti 1.29 2.14 1.29; Ti -2.49 -0.05 1.29; Ti 1.29 2.14 -1.29; Ti -2.49 -0.05 -1.29; Ti 0.35 -0.61 -2.77; Ti 0.35 -0.61 2.77; Si -1.00 1.74 -2.53; Si -1.00 1.74 2.53; Ti -1.63 2.83 0.00"}}, "at the Ti vacancy": {"site": "Ti has 2 kinds of site, and its lowest vacancy found is on the Wyckoff site 4d alone, and on the site 6g with the guest, so the binding energy includes that move.", "lone vacancy's formation energy, eV": {"r²SCAN": 2.88, "r²SCAN+rVV10": 2.95, "PBEsol": 2.99, "RPBE": 2.66}, "solution energy, with the making of the vacancy, eV": {"from Ar gas": {"static": {"r²SCAN": 6.85, "r²SCAN+rVV10": 6.77, "PBEsol": 6.64, "RPBE": 7.06}, "with zero-point energies": {"r²SCAN": 6.89, "r²SCAN+rVV10": 6.8, "PBEsol": 6.67, "RPBE": 7.09}}}, "binding energy, eV": {"static": {"r²SCAN": 0.89, "r²SCAN+rVV10": 0.85, "PBEsol": 0.8, "RPBE": 0.99}, "with zero-point energies": {"r²SCAN": 0.9, "r²SCAN+rVV10": 0.85, "PBEsol": 0.81, "RPBE": 0.99}}, "agreement": "r²SCAN, r²SCAN+rVV10, PBEsol and RPBE put the static binding energy from 0.80 to 0.99 eV, a spread of 21% of r²SCAN's value.", "log₁₀ of the vacancies per host atom that would trap half of the guests": {"100 °C": {"r²SCAN": -13.7, "r²SCAN+rVV10": -13.1, "PBEsol": -12.5, "RPBE": -15.0}, "400 °C": {"r²SCAN": -8.3, "r²SCAN+rVV10": -8.0, "PBEsol": -7.7, "RPBE": -9.0}, "800 °C": {"r²SCAN": -5.8, "r²SCAN+rVV10": -5.6, "PBEsol": -5.4, "RPBE": -6.3}}, "in r²SCAN": {"form": "The guest lies 1.65 Å from the nearest site, which is one of Ti. Site with no atom of its own within 0.7 Å: Ti (1.7 Å from the guest).", "guest's nearest atoms' distances, Å": {"Ti": [2.51, 2.51, 2.55, 2.55, 3.0], "Si": [2.97, 2.97, 3.13]}, "guest's Bader charge, e": -0.28, "guest's Bader volume, Å³": 17.4, "quanta of the guest's vibrations, meV": [10, 28, 30], "relaxation volume, Å³": 11.2, "strain energy of the fixed cell, eV": 0.03, "atoms around the guest (x y z from it, Å)": "Ti -2.26 0.40 1.03; Ti 0.78 2.16 1.03; Ti -1.21 -1.32 -1.81; Ti 1.75 0.39 -1.81; Si -1.74 -2.21 0.96; Si 2.78 0.40 0.96; Ti -1.22 2.12 -1.74; Si 1.27 -2.19 -1.85"}}}, "run_times": ["a perfect crystal, relaxed in r²SCAN in VASP, 4 runs (2 to 16 atoms): 74 to 978 s each on 32 vCPUs (AMD EPYC, Intel Xeon).", "a perfect crystal, relaxed in PBEsol in VASP, 3 runs (2 to 16 atoms): 35 to 605 s each on 32 vCPUs (AMD EPYC).", "a perfect crystal, relaxed in RPBE in VASP, 3 runs (2 to 16 atoms): 33 to 702 s each on 32 vCPUs (AMD EPYC, Intel Xeon).", "a perfect crystal, relaxed in r²SCAN+rVV10 in VASP, 3 runs (2 to 16 atoms): 77 to 1,237 s each on 32 vCPUs (AMD EPYC).", "a reference gas, relaxed in r²SCAN in VASP, with its vibrations (1 atoms): 55 s on 16 vCPUs (AMD EPYC).", "a reference gas, relaxed in PBEsol in VASP, with its vibrations (1 atoms): 25 s on 16 vCPUs (Intel Xeon).", "a reference gas, relaxed in RPBE in VASP, with its vibrations (1 atoms): 31 s on 16 vCPUs (AMD EPYC).", "a reference gas, relaxed in r²SCAN+rVV10 in VASP, with its vibrations (1 atoms): 80 s on 16 vCPUs (Intel Xeon).", "single points in r²SCAN and r²SCAN+rVV10 in VASP, with Bader charges by critic2, and r²SCAN's levels on the fine mesh, 8 runs (143 to 145 atoms): 5,088 to 8,708 s each on 32 vCPUs (AMD EPYC, Intel Xeon).", "a PBEsol single point in VASP, on the coarse mesh, 8 runs (143 to 145 atoms): 1,165 to 2,216 s each on 16 vCPUs (AMD EPYC, Intel Xeon).", "a RPBE single point in VASP, on the coarse mesh, 8 runs (143 to 145 atoms): 1,453 to 2,696 s each on 16 vCPUs (AMD EPYC, Intel Xeon).", "a search for forms and paths with the learned potential PET-OMat-S 1.0, which only proposes structures (145 atoms): 866 s on 8 vCPUs (AMD EPYC).", "a search for forms and paths with the learned potential PET-MAD-S 1.6, which only proposes structures (145 atoms): 1,413 s on 8 vCPUs (AMD EPYC).", "the choice of the next runs, with any further paths from the learned potential PET-OMat-S 1.0, 5 runs: 2 to 4 s each on 4 vCPUs (AMD EPYC, Intel Xeon).", "a r²SCAN single point in VASP, to screen a proposed structure, 26 runs (143 to 145 atoms): 878 to 2,732 s each on 16 vCPUs (AMD EPYC, Intel Xeon).", "a r²SCAN relaxation in VASP, with the guest's force constants, 4 runs (144 to 145 atoms): 3,767 to 5,859 s each on 32 vCPUs (AMD EPYC, Intel Xeon).", "a r²SCAN search for a saddle in VASP, with the guest's force constants and a descent to its ends, 4 runs (145 atoms): 1,855 to 18,792 s each on 32 vCPUs (AMD EPYC, Intel Xeon).", "PBEsol single points in VASP, with and without spin, 4 runs (144 to 145 atoms): 3,135 to 4,030 s each on 16 vCPUs (AMD EPYC, Intel Xeon).", "a search for single sites' forms with the learned potential PET-MAD-S 1.6, which only proposes structures, 2 runs (143 atoms): 590 to 651 s each on 4 vCPUs (AMD EPYC).", "a search for single sites' forms with the learned potential PET-OMat-S 1.0, which only proposes structures, 2 runs (143 atoms): 392 to 451 s each on 4 vCPUs (AMD EPYC).", "a r²SCAN relaxation in VASP, 2 runs (143 atoms): 2,136 to 2,304 s each on 32 vCPUs (AMD EPYC).", "a search for the guest's forms at a vacancy with the learned potential PET-OMat-S 1.0, which only proposes structures, 4 runs (144 atoms): 120 to 374 s each on 8 vCPUs (AMD EPYC, Intel Xeon).", "a search for the guest's forms at a vacancy with the learned potential PET-MAD-S 1.6, which only proposes structures, 2 runs (144 atoms): 299 to 347 s each on 8 vCPUs (AMD EPYC)."]}